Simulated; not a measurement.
{"title": "Diffusion of I through TiC, as an interstitial", "series": ["I in conducting carbides, between the sites", "Light impurities in TiC, between the sites"], "method": "Plane-wave PAW DFT in VASP 6.6.1, in a neutral periodic cell of the ideal crystal, of fixed size, with no spin–orbit coupling. The supercells have no spin, though PBEsol tested the guest's main structures for a moment. The learned potentials PET-OMat-S 1.0 and PET-MAD-S 1.6 proposed structures and shaped the optimiser's steps, and give none of the values. r²SCAN relaxed them with quicker settings: a coarse 2×2×2 k-mesh, a smearing of 0.2 eV, a cutoff of 400 eV, and softer PAW datasets, some with fewer semicore shells. Those also gave the guest's force constants, by central differences with the host held still. Its final energies are single points at 500 eV, with the recommended or harder datasets, on a 5×5×5 mesh in the coarse mesh's density (Harris's energy), extrapolated from a smearing of 0.1 eV to none. For those each structure was given any symmetry that it had within 0.1 Å, and stretched to those datasets' lattice, which was relaxed at 800 eV. r²SCAN+rVV10, PBEsol and RPBE gave single points at those structures on the coarse mesh, stretched to each one's own lattice (for r²SCAN+rVV10 only to first order, by the pressure), and take r²SCAN's correction for the mesh and its force constants. Each relaxed its own gases and elements.", "search": "Between them the potentials found 90 forms and tried 298 paths. r²SCAN's runs on those that could matter numbered 96 for single points, 3 for relaxations and 4 for searches for saddles. Each new saddle that converged was followed down to its ends. Twenty random cases were searched again, harder and from another seed but with the same potentials. They gave no path that was over 0.02 eV (1%) lower. The guest may push out a host atom that stays near, but the crystal has no other defect. In a real film, grain boundaries are often much faster than the lattice.", "definitions": "A migration barrier is the highest saddle of the lowest path found on which the guest can travel without end in those directions, over its lowest form. Directions are on the conventional cell's three axes. The diffusivity is a lone interstitial's, from harmonic transition-state theory for each hop found, summed over the crystal's network of them. It counts only the guest's own vibrations, and leaves out the host's, tunnelling, recrossing, expansion, melting and changes of phase. The theory fails where a barrier is under a few kT, and an error of 0.1 eV is 0.75 decades at 400 °C. The activation energy and D₀ are those of the tangent to ln D against 1/kT. The permeability is the interstitials' steady flux times a film's thickness, with 1 bar of each named gas on one side and no guest on the other. It assumes a dilute solution, surfaces in equilibrium with the gases, and that no compound of the guest forms, so under a reactive gas it's only a coefficient, to be scaled down to the guest's real activity. A relaxation volume is the defect's swelling of the crystal at a fixed shape: the rise in the cell's pressure times its volume, over the bulk modulus for an even scaling of the perfect crystal. A free crystal's can differ much where the crystal is anisotropic or its atoms shift under pressure, and a small one even in sign. The strain energy is roughly what the even swelling would release, and hasn't been taken off.", "known_errors": "We found no sound measurement for this sort of guest and host, so these values are unchecked. In tests, a still finer mesh moved barriers by up to 0.04 eV (3%) in eight cases, harder datasets at 600 eV by up to 0.01 eV (1%) in six, and a self-consistent density by as much in five. The fine mesh's own correction can be 0.2 eV (about 10%), so the path that the coarse one chose may not be quite the lowest. The cell's size wasn't tested. Relaxation volumes come from the coarse mesh, and were up to 12% off for five interstitials, and probably about 20% for copper's vacancy, though one doubtful test gave 50%. A hop that seemed to lie well under the highest had only one single point, which can miss its top.", "doubts": ["Some of these results are doubtful; see the notes after them."], "host": {"name": "TiC", "structure": "rock salt", "space_group": "Fm-3m (225)", "r²SCAN lattice constants, Å": [4.333, 4.333, 4.333], "r²SCAN bulk modulus, under a uniform stretch with no relaxation, GPa": 262, "supercell": "128 sites, about 12 Å or more from their images", "formation energy, eV per atom": {"r²SCAN": -1.03, "r²SCAN+rVV10": -1.05, "PBEsol": -0.92, "RPBE": -0.87}, "r²SCAN mean Bader charges, e": {"Ti": 1.76, "C": -1.76}}, "traps": "In r²SCAN, the C vacancy binds this guest by 4.00 eV. In r²SCAN, the Ti vacancy binds this guest by 5.93 eV. That vacancy isn't a plain one: when alone a host atom leaves its site. With vacancies in equilibrium, r²SCAN has at most about 10^-22 of the guests as interstitials at 400 °C. So a measured diffusivity would be that much lower, unless the guest moves faster with vacancies, which wasn't calculated. Such traps lower the effective diffusivity, but not the steady permeation by interstitials.", "values": {"migration barrier in all three dimensions, eV": {"static": {"r²SCAN": 5.75, "r²SCAN+rVV10": 5.91, "PBEsol": 5.21, "RPBE": 4.95}, "with zero-point energies": {"r²SCAN": 5.74, "r²SCAN+rVV10": 5.9, "PBEsol": 5.2, "RPBE": 4.94}}, "agreement": "r²SCAN, r²SCAN+rVV10, PBEsol and RPBE put the lowest static barrier from 4.95 to 5.91 eV, a spread of 17% of r²SCAN's value.", "diffusivity": {"log₁₀ D, with D in m²/s": {"100 °C": {"r²SCAN": -84.2, "r²SCAN+rVV10": -86.5, "PBEsol": -77.2, "RPBE": -73.5}, "400 °C": {"r²SCAN": -49.6, "r²SCAN+rVV10": -50.9, "PBEsol": -45.9, "RPBE": -43.7}, "800 °C": {"r²SCAN": -33.6, "r²SCAN+rVV10": -34.4, "PBEsol": -31.2, "RPBE": -29.8}}, "activation energy at 400 °C, eV": {"r²SCAN": 5.75, "r²SCAN+rVV10": 5.91, "PBEsol": 5.23, "RPBE": 4.96}, "log₁₀ D₀ at 400 °C, with D₀ in m²/s": {"r²SCAN": -6.6, "r²SCAN+rVV10": -6.6, "PBEsol": -6.7, "RPBE": -6.6}}, "log₁₀ of the permeability, in atoms m⁻¹ s⁻¹": {"under I₂": {"100 °C": {"r²SCAN": -191.6, "r²SCAN+rVV10": -192.2, "PBEsol": -172.7, "RPBE": -176.2}, "400 °C": {"r²SCAN": -98.1, "r²SCAN+rVV10": -98.4, "PBEsol": -87.8, "RPBE": -89.5}, "800 °C": {"r²SCAN": -54.6, "r²SCAN+rVV10": -54.8, "PBEsol": -48.2, "RPBE": -49.3}}, "under HI and H₂": {"100 °C": {"r²SCAN": -193.3, "r²SCAN+rVV10": -193.7, "PBEsol": -174.5, "RPBE": -177.5}, "400 °C": {"r²SCAN": -99.2, "r²SCAN+rVV10": -99.5, "PBEsol": -89.0, "RPBE": -90.4}, "800 °C": {"r²SCAN": -55.5, "r²SCAN+rVV10": -55.6, "PBEsol": -49.1, "RPBE": -50.0}}}}, "the lowest form, in r²SCAN": {"form": "The guest is on a site of C, 0.08 Å from its centre. An atom of C (2.9 Å from the guest) lies off the sites, or shares one.", "guest's nearest atoms' distances, Å": {"Ti": [2.46, 2.46, 2.48, 2.49, 2.49, 2.49], "C": [2.92, 2.92, 2.92, 3.07, 3.07, 3.11, 3.12, 3.12, 3.13, 3.13, 3.15, 3.16, 3.16]}, "guest's Bader charge, e": -0.51, "guest's Bader volume, Å³": 19.8, "quanta of the guest's vibrations, meV": [28, 29, 31], "relaxation volume, Å³": 29.6, "strain energy of the fixed cell, eV": 0.55, "atoms around the guest (x y z from it, Å)": "Ti -2.46 -0.16 0.00; Ti 0.00 -0.16 -2.46; Ti 0.34 2.44 0.34; Ti 0.05 -0.08 2.49; Ti 2.49 -0.08 0.05; Ti 0.04 -2.49 0.04; C -2.02 2.10 -0.10; C -0.10 2.10 -2.02; C -1.05 2.51 -1.05; C 2.20 -0.06 -2.15; C -2.15 -0.06 2.20; C -2.20 -0.11 -2.20; C 0.02 -2.25 -2.16; C -2.16 -2.25 0.02; C 0.06 2.12 2.30; C 2.30 2.12 0.06; C 2.22 -0.08 2.22; C 2.21 -2.25 0.03; C 0.03 -2.25 2.21"}, "the highest saddle for travel in all three dimensions, in r²SCAN": {"on a hop in which": "the guest moves 2.86 Å, an atom of C moves 1.2 Å and an atom of C moves 1.17 Å", "form": "The guest lies 1.36 Å from the nearest site, which is one of C. Sites with no atom of their own within 0.7 Å: C (1.4 Å from the guest), Ti (1.5 Å from the guest), Ti (1.6 Å from the guest), C (1.7 Å from the guest). An atom of Ti (2.3 Å from the guest) lies off the sites, or shares one. An atom of Ti (2.3 Å from the guest) lies off the sites, or shares one. An atom of C (2.7 Å from the guest) lies off the sites, or shares one. An atom of C (3.5 Å from the guest) lies off the sites, or shares one.", "guest's nearest atoms' distances, Å": {"Ti": [2.26, 2.29, 2.57, 2.69], "C": [2.55, 2.58, 2.69, 2.9]}, "guest's Bader charge, e": -0.47, "guest's Bader volume, Å³": 22.3, "quanta of the guest's vibrations across the path, meV": [21, 43], "relaxation volume, Å³": 39.0, "strain energy of the fixed cell, eV": 0.96, "atoms around the guest (x y z from it, Å)": "Ti -1.42 0.41 -1.71; Ti 1.67 0.31 1.53; C -1.02 -1.97 -1.27; Ti -0.97 -2.14 1.03; C 1.31 -1.95 1.07; Ti 1.24 -2.06 -1.20; C 0.06 1.75 2.04; C 1.07 2.42 1.17; C -1.06 2.51 -1.27; Ti 0.98 2.68 -0.98; Ti -1.17 2.71 0.81; Ti -0.86 0.22 3.27; Ti -3.25 0.26 0.93; C 2.19 1.66 -2.14"}, "path": {"about": "These hops can be repeated without end, with any steps between forms that differ by under 0.35 Å, which are taken to have no barrier and aren't listed. Energies here are r²SCAN's with the quicker settings, which can be 0.1 eV or more off, over form A, which is the lowest. A form with no energy wasn't fully relaxed in DFT, and its shape may be a learned potential's.", "forms": {"A": {"energy, eV": 0.0, "form": "The guest is on a site of C, 0.08 Å from its centre. An atom of C (2.9 Å from the guest) lies off the sites, or shares one.", "guest's nearest atoms' distances, Å": {"Ti": [2.46, 2.46, 2.48, 2.49, 2.49, 2.49], "C": [2.92, 2.92, 2.92, 3.07, 3.07, 3.11, 3.12, 3.12, 3.13, 3.13, 3.15, 3.16, 3.16]}}, "B": {"energy, eV": -0.01, "form": "The guest is on a site of C, 0.09 Å from its centre. An atom of C (3.4 Å from the guest) lies off the sites, or shares one.", "guest's nearest atoms' distances, Å": {"Ti": [2.46, 2.46, 2.47, 2.47, 2.47, 2.5], "C": [3.01, 3.01, 3.07, 3.07, 3.09, 3.09, 3.12, 3.12, 3.12, 3.12, 3.15, 3.15]}}, "C": {"energy, eV": null, "form": "The guest is on a site of C, 0.12 Å from its centre. Site with no atom of its own within 0.7 Å: C (3.0 Å from the guest). An atom of C (3.0 Å from the guest) lies off the sites, or shares one. An atom of C (3.6 Å from the guest) lies off the sites, or shares one.", "guest's nearest atoms' distances, Å": {"Ti": [2.48, 2.5, 2.5, 2.51, 2.51, 2.53], "C": [2.96, 2.99, 3.01, 3.06, 3.07, 3.07, 3.09, 3.12, 3.12, 3.13, 3.17]}}, "D": {"energy, eV": null, "form": "The guest is on a site of C, 0.15 Å from its centre. Site with no atom of its own within 0.7 Å: C (3.0 Å from the guest). An atom of C (2.9 Å from the guest) lies off the sites, or shares one. An atom of C (4.5 Å from the guest) lies off the sites, or shares one.", "guest's nearest atoms' distances, Å": {"Ti": [2.42, 2.45, 2.5, 2.5, 2.52, 2.53], "C": [2.85, 2.95, 2.96, 3.04, 3.07, 3.11, 3.14, 3.14]}}, "E": {"energy, eV": null, "form": "The guest is on a site of C, 0.12 Å from its centre. Site with no atom of its own within 0.7 Å: C (3.0 Å from the guest). An atom of C (3.5 Å from the guest) lies off the sites, or shares one. An atom of C (4.6 Å from the guest) lies off the sites, or shares one.", "guest's nearest atoms' distances, Å": {"Ti": [2.44, 2.45, 2.51, 2.52, 2.52, 2.52], "C": [2.98, 3.01, 3.07, 3.07, 3.09, 3.1, 3.13, 3.13, 3.16, 3.17]}}, "F": {"energy, eV": null, "form": "The guest is on a site of C, 0.16 Å from its centre. Site with no atom of its own within 0.7 Å: C (2.9 Å from the guest). An atom of C (3.5 Å from the guest) lies off the sites, or shares one. An atom of C (3.5 Å from the guest) lies off the sites, or shares one.", "guest's nearest atoms' distances, Å": {"Ti": [2.45, 2.48, 2.51, 2.51, 2.53, 2.54], "C": [3.01, 3.02, 3.06, 3.07, 3.08, 3.1, 3.11, 3.18, 3.19]}}}, "hops": [{"from": "B", "to": "A", "top, eV": null, "note": "No saddle was shown to join these forms. The path is a learned potential's or a straight one, which DFT checked only by single points."}, {"from": "A", "to": "C", "top, eV": null, "note": "No saddle was shown to join these forms. The path is a learned potential's or a straight one, which DFT checked only by single points."}, {"from": "C", "to": "D", "in which": "the guest moves 2.86 Å, an atom of C moves 1.2 Å and an atom of C moves 1.17 Å", "top, eV": 5.7}, {"from": "D", "to": "E", "top, eV": null, "note": "No saddle was shown to join these forms. The path is a learned potential's or a straight one, which DFT checked only by single points."}, {"from": "E", "to": "F", "top, eV": null, "note": "No saddle was shown to join these forms. The path is a learned potential's or a straight one, which DFT checked only by single points."}, {"from": "F", "to": "B", "top, eV": null, "note": "No saddle was shown to join these forms. The path is a learned potential's or a straight one, which DFT checked only by single points."}]}, "notes_on_the_results": {"doubts": ["In the lowest interstitial at least one of the host's atoms has left its own site, which may take a high barrier. The values assume that such an atom stays near, though it may go off altogether and leave the guest with a vacancy.", "The fixed cell holds 0.55 eV of strain with the lowest interstitial, and in a larger one its energy would probably be lower by half of that or more.", "The fixed cell holds 0.96 eV of strain with the highest saddle, and in a larger one its energy would probably be lower by half of that or more.", "So high a barrier has many rival paths, and may be too high."]}, "run_times": ["a perfect crystal, relaxed in r²SCAN in VASP, 4 runs (2 atoms): 58 to 251 s each on 32 vCPUs (AMD EPYC).", "a perfect crystal, relaxed in PBEsol in VASP, 3 runs (2 atoms): 49 to 151 s each on 32 vCPUs (AMD EPYC, Intel Xeon).", "a perfect crystal, relaxed in RPBE in VASP, 3 runs (2 atoms): 35 to 138 s each on 32 vCPUs (AMD EPYC, Intel Xeon).", "a perfect crystal, relaxed in r²SCAN+rVV10 in VASP, 3 runs (2 atoms): 68 to 262 s each on 32 vCPUs (AMD EPYC, Intel Xeon).", "a reference gas, relaxed in r²SCAN in VASP, with its vibrations, 3 runs (2 atoms): 191 to 381 s each on 16 vCPUs (AMD EPYC, Intel Xeon).", "a reference gas, relaxed in PBEsol in VASP, with its vibrations, 3 runs (2 atoms): 65 to 195 s each on 16 vCPUs (AMD EPYC).", "a reference gas, relaxed in RPBE in VASP, with its vibrations, 3 runs (2 atoms): 65 to 102 s each on 16 vCPUs (AMD EPYC).", "a reference gas, relaxed in r²SCAN+rVV10 in VASP, with its vibrations, 3 runs (2 atoms): 435 to 550 s each on 16 vCPUs (AMD EPYC, Intel Xeon).", "single points in r²SCAN and r²SCAN+rVV10 in VASP, with Bader charges by critic2, and r²SCAN's levels on the fine mesh, 6 runs (128 to 129 atoms): 2,370 to 9,682 s each on 32 vCPUs (AMD EPYC, Intel Xeon).", "a PBEsol single point in VASP, on the coarse mesh, 6 runs (128 to 129 atoms): 818 to 1,233 s each on 16 vCPUs (AMD EPYC, Intel Xeon).", "a RPBE single point in VASP, on the coarse mesh, 6 runs (128 to 129 atoms): 893 to 1,201 s each on 16 vCPUs (AMD EPYC, Intel Xeon).", "a search for forms and paths with the learned potential PET-OMat-S 1.0, which only proposes structures (129 atoms): 3,134 s on 8 vCPUs (Intel Xeon).", "a search for forms and paths with the learned potential PET-MAD-S 1.6, which only proposes structures (129 atoms): 4,782 s on 8 vCPUs (AMD EPYC).", "the choice of the next runs, with any further paths from the learned potential PET-OMat-S 1.0, 10 runs: 20 to 699 s each on 4 vCPUs (AMD EPYC, Intel Xeon).", "a r²SCAN single point in VASP, to screen a proposed structure, 96 runs (129 atoms): 521 to 1,804 s each on 16 vCPUs (AMD EPYC, Intel Xeon).", "a r²SCAN relaxation in VASP, with the guest's force constants, 3 runs (129 atoms): 2,009 to 3,083 s each on 32 vCPUs (AMD EPYC, Intel Xeon).", "a r²SCAN search for a saddle in VASP, with the guest's force constants and a descent to its ends, 4 runs (129 atoms): 4,164 to 13,180 s each on 32 vCPUs (AMD EPYC, Intel Xeon).", "PBEsol single points in VASP, with and without spin, 2 runs (129 atoms): 2,094 to 2,197 s each on 16 vCPUs (AMD EPYC)."]}